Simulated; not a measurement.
{"formula": "BaCu3In2", "space_group": "Cmcm", "property": "plasma frequency and Fermi velocity", "method": {"name": "r²SCAN", "program": "The DFT code and BoltzTraP2 26.3.1", "known_error": "In our tests on 28 metals, its plasma frequencies missed the measured ones by 13% in the median and were mostly too high, most of all in the magnets Fe and FeSn, at 1.7 and 2.6 times the measured."}, "notes": ["BoltzTraP2 interpolated the bands from 2277 irreducible k-points. The sums over the Fermi surface are at 300 K, without spin–orbit coupling. The plasma frequency is Drude's, unscreened. All electrons are taken to have one mean free path λ, which isn't calculated. Correlations that make electrons heavier are left out."], "values": {"plasma_frequency_eV": 3.6, "rms_fermi_velocity_1e5_m_per_s": 4.85, "resistivity_times_mean_free_path_1e-16_ohm_m2": 20.7, "lowest_plasma_frequency_eV": 2.87, "highest_plasma_frequency_eV": 4.28, "resistivity_times_mean_free_path_along_best_axis_1e-16_ohm_m2": 15.2, "resistivity_times_mean_free_path_along_worst_axis_1e-16_ohm_m2": 28.7}, "structure": {"cell": {"a": 10.717, "b": 8.048, "c": 6.031}, "sites": [["Ba", "4c", 0, 0.1726, 0.25], ["Cu", "4c", 0, 0.5994, 0.25], ["Cu", "8g", 0.1753, 0.7861, 0.25], ["In", "8e", 0.3007, 0, 0]], "relaxed_in": "r²SCAN", "starting_structure": "a guess, made by putting other elements into a known structure and scaling its cell"}, "ground_state": {"method": "r²SCAN", "program": "dft", "energy_above_hull_meV_per_atom": 165, "magnetic_order": "none"}, "notes_on_the_results": {"notes": ["The plasma frequency is 4.28 eV along c, 3.49 along b and 2.87 along a, with a root mean square of 3.60. On their own k-mesh, these sums have 0.46 states per eV and atom at the Fermi level.", "The resistivity times λ is 15.2 × 10⁻¹⁶ Ω m² along c, 22.7 along b and 28.7 along a, with a harmonic mean of 20.7."]}, "run_times": {"this_property": ["r²SCAN single point with band energies, 11 runs (12 atoms, 180 k-points): from 11 s (bands at 58 k-points) to 38 s (bands at 888 k-points) on 16 vCPUs (AMD EPYC), summing to 4.3 min.", "BoltzTraP2, band interpolation and Boltzmann transport, 5 runs (12 atoms, 6 bands): from 4 s (58 irreducible k-points) to 29 s (2,277 irreducible k-points) on 4 vCPUs (Intel Xeon), summing to 49 s.", "Together these used 73 vCPU-minutes."]}}